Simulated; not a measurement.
{"subject": "Diffusion of F along the Σ5 (210)[001] symmetric tilt boundary of Al (fcc)", "series": ["Solutes and the host's own atoms diffusing along the Σ5 (210)[001] symmetric tilt boundary of Al (fcc), in which the moving element changes", "Diffusion of F along grain boundaries of Al (fcc), in which the boundary changes", "Diffusion of F along the Σ5 (210)[001] symmetric tilt boundary of metals, in which the host changes"], "method": "Plane-wave PAW r²SCAN in our DFT code, at a cutoff of 570 eV, with no spin–orbit coupling, zero-point energy, tunnelling or entropy. The periodic cell has 160 sites and one defect, 8.9 Å from its images. Its size is fixed, as are the atoms at its second boundary, 14.8 Å away. The perfect crystal's cell has 108 sites, and meshes that are about as dense. A learned potential proposed the defect's forms and the hops between them, some of several atoms at once, within about 4.5 Å of the boundary. An optimiser of ours then relaxed on r²SCAN's forces the forms that might be lowest, and the forms and saddles of the lowest routes, aiming at 0.03 eV/Å, on 4 k-points and with a Gaussian smearing of 0.25 eV. Those runs had no spin. It passed by those of the host's hops that the potential, corrected by the case's DFT results, put about 0.3 eV or more under their route's top. Each relaxed hop was traced from end to end, in steps that move no atom by more than about 1 Å, so a short one may have no points but its ends and its top. No frequencies were calculated. Each energy is a single point on 21 k-points, with a search for lower electronic states, extrapolated from a smearing of 0.15 eV. There the program solves a few k-points and interpolates to the rest, and the search's trials take a coarser mesh. The other methods are such single points on r²SCAN's deciding structures, on 21 k-points, scaled to their own volume of Al: PBEsol (510 eV, lengths × 1.0048) and RPBE (510 eV, lengths × 1.0177). Lengths, charges and moments are r²SCAN's. A route is a chain of hops that carries F on without end, at least partly along the named direction, and its migration barrier is its highest point over that defect's lowest form. A guest and its vacancy or extra atom travel together, within about half the cell's width, so routes on which they part are left out. Each activation energy counts from the lowest state in its own cell, so where the boundary binds the mover it can have a higher one than the crystal and still carry more. An activation energy adds the cost of forming that defect from the lowest state of F in the same cell, with the host's atoms taken from or given to the perfect crystal.", "known_errors": "In random cases without a gap, a second search, twice as hard and on another potential, changed the easiest direction's value by 0.03 eV on average (2% of the mean value), and by over 0.1 eV in 4 of 32, and the other direction's by 0.02 eV on average (1% of the mean value), and by over 0.1 eV in 3 of 32. In tests, mostly of metals' grain boundaries, a new search in a cell of about twice the area changed the easiest direction's value by 0.15 eV on average (8% of the mean value), and by over 0.1 eV in 7 of 12, and the other direction's by 0.13 eV on average (6% of the mean value), and by over 0.1 eV in 3 of 11. One ordered boundary or interface at 0 K isn't a real one, which is more disordered and has many routes.", "lab_check": "This sort missed its lab check, of activation energies in metals. Differences between guests in one metal were off by 0.41 eV, or 148% of their measured size. Differences between metals' self-diffusion were off by 0.50 eV, or 54% of their measured size. Most guests' measurements are of the triple product, which includes segregation, and were compared with the route's top over the guest in the perfect crystal. The median of three of our higher-energy boundaries stood for a polycrystal. Each was taken in its easiest direction, though a real polycrystal needs the harder ones too.", "clean_boundary": {"method": "r²SCAN", "crystal": "fcc", "sigma": 5, "disorientation_deg": 36.87, "energy_J_m2": 0.65, "excess_volume_A": 0.49, "work_of_separation_J_m2": 1.67, "roomiest_hole_radius_A": 2.34, "roomiest_hole_radius_in_the_bulk_A": 2.0, "repeat_in_coincidence_cells": 1, "found_by": "A search of 1,592 trials on interatomic potentials, ranked by the learned PET-MAD, varied the grains' slide, the boundary's number of atoms and its repeat, at the crystal's composition. r²SCAN relaxed the lowest candidates, and this is the lowest of those that ended soundly, or the simplest that ties with it."}, "in_the_perfect_crystal": [{"defect": "F on a site", "searched": {"PET-MAD": {"starts": 5, "forms": 1}, "r²SCAN": {"forms": 1}}, "forms": [{"form": "A", "F": {"neighbours_A": {"Al": [1.94, 1.94, 1.94]}, "next_atom_beyond_those_A": 3.23, "Voronoi_volume_A3": 14.9, "from_the_nearest_Al_site_A": 1.55}, "over_the_lowest_form_eV": {"r²SCAN": 0.0}}], "lowest_form_over_the_lowest_state_of_F_here_eV": {"r²SCAN": 0.0, "PBEsol": 0.0, "RPBE": 0.0}}, {"defect": "F in place of Al, with one Al vacancy", "searched": {"PET-MAD": {"starts": 20, "forms": 9, "paths": 251}, "r²SCAN": {"forms": 3, "paths": 5, "further_tops_looked_at": 5}}, "forms": [{"form": "A", "F": {"neighbours_A": {"Al": [1.83, 1.83]}, "next_atom_beyond_those_A": 3.18, "Voronoi_volume_A3": 18.3, "from_the_nearest_Al_site_A": 1.66}, "emptiest_Al_site_before_it_was_emptied": {"neighbours_A": {"Al": [2.82, 2.82, 2.82, 2.82, 2.82, 2.82, 2.82, 2.82, 2.82, 2.82, 2.82, 2.82]}, "next_atom_beyond_those_A": 3.99, "Voronoi_volume_A3": 15.9}, "nearest_atom_to_that_site_now_A": 1.66, "F_to_that_A": 1.66, "over_the_lowest_form_eV": {"r²SCAN": 0.0}}], "lowest_form_over_the_lowest_state_of_F_here_eV": {"r²SCAN": 0.1, "PBEsol": 0.21, "RPBE": 0.05}, "main_hops": [{"hop": 1, "between_forms": ["A", "A"], "atoms_that_move_A": [["Al", 2.83]], "Al_at_the_top": {"neighbours_A": {"F": [1.89]}, "next_atom_beyond_those_A": 2.55, "Voronoi_volume_A3": 18.1}, "top_over_its_two_ends_eV": {"r²SCAN": [1.01, 1.01]}, "top_over_the_lowest_form_eV": {"r²SCAN": 1.01}}], "lowest_route_in_any_direction": {"hops_in_a_repeat": 6, "repeat_A": 2.83, "highest_hop": 1, "migration_barrier_eV": {"r²SCAN": 1.01, "PBEsol": 0.84, "RPBE": 0.87}}}, {"defect": "F as an interstitial", "searched": {"PET-MAD": {"starts": 19, "forms": 1, "paths": 5}, "r²SCAN": {"forms": 1, "paths": 1}}, "forms": [{"form": "A", "F": {"neighbours_A": {"Al": [1.99, 2.0, 2.0, 2.0]}, "next_atom_beyond_those_A": 3.3, "Voronoi_volume_A3": 11.7}, "over_the_lowest_form_eV": {"r²SCAN": 0.0}}], "lowest_form_over_the_lowest_state_of_F_here_eV": {"r²SCAN": 0.3, "PBEsol": 0.15, "RPBE": 0.28}, "main_hops": [{"hop": 1, "between_forms": ["A", "A"], "atoms_that_move_A": [["F", 2.0]], "F_at_the_top": {"neighbours_A": {"Al": [1.79, 1.79]}, "next_atom_beyond_those_A": 2.63, "Voronoi_volume_A3": 11.7}, "top_over_its_two_ends_eV": {"r²SCAN": [0.57, 0.57]}, "top_over_the_lowest_form_eV": {"r²SCAN": 0.57}}], "lowest_route_in_any_direction": {"hops_in_a_repeat": 2, "repeat_A": 2.83, "highest_hop": 1, "migration_barrier_eV": {"r²SCAN": 0.57, "PBEsol": 0.49, "RPBE": 0.43}}}], "at_the_boundary": [{"defect": "F on a site", "searched": {"PET-MAD": {"starts": 21, "forms": 5}, "r²SCAN": {"forms": 1}}, "forms": [{"form": "A", "F": {"height_A": 0.24, "neighbours_A": {"Al": [1.8, 1.88]}, "next_atom_beyond_those_A": 2.95, "Voronoi_volume_A3": 16.5, "from_the_nearest_Al_site_A": 1.47}, "over_the_lowest_form_eV": {"r²SCAN": 0.0}}], "lowest_form_over_the_lowest_state_of_F_here_eV": {"r²SCAN": 0.0, "PBEsol": 0.0, "RPBE": 0.0}}, {"defect": "F in place of Al, with one Al vacancy", "searched": {"PET-MAD": {"starts": 115, "forms": 164, "paths": 590}, "r²SCAN": {"forms": 15, "paths": 13, "further_tops_looked_at": 22}}, "forms": [{"form": "A", "F": {"height_A": 0.4, "neighbours_A": {"Al": [1.85, 1.88]}, "next_atom_beyond_those_A": 2.85, "Voronoi_volume_A3": 20.9, "from_the_nearest_Al_site_A": 1.59}, "emptiest_Al_site_before_it_was_emptied": {"height_A": 1.27, "neighbours_A": {"Al": [2.54, 2.73, 2.73, 2.73, 2.76, 2.78, 2.78, 2.94, 2.99, 2.99]}, "next_atom_beyond_those_A": 3.86, "Voronoi_volume_A3": 16.9}, "nearest_atom_to_that_site_now_A": 2.29, "F_to_that_A": 2.29, "over_the_lowest_form_eV": {"r²SCAN": 0.0}}, {"form": "B", "F": {"height_A": 0.41, "neighbours_A": {"Al": [1.83, 1.88]}, "next_atom_beyond_those_A": 3.0, "Voronoi_volume_A3": 20.0, "from_the_nearest_Al_site_A": 1.52}, "emptiest_Al_site_before_it_was_emptied": {"height_A": 0.0, "neighbours_A": {"Al": [2.93, 2.93, 2.93, 2.93, 2.94, 2.94, 2.99, 2.99, 2.99, 2.99, 3.05, 3.05]}, "next_atom_beyond_those_A": 3.99, "Voronoi_volume_A3": 19.2}, "nearest_atom_to_that_site_now_A": 1.72, "F_to_that_A": 1.72, "over_the_lowest_form_eV": {"r²SCAN": 0.1}}, {"form": "C", "F": {"height_A": 0.01, "neighbours_A": {"Al": [1.8, 1.89]}, "next_atom_beyond_those_A": 3.05, "Voronoi_volume_A3": 16.4, "from_the_nearest_Al_site_A": 1.45}, "emptiest_Al_site_before_it_was_emptied": {"height_A": 1.27, "neighbours_A": {"Al": [2.54, 2.73, 2.73, 2.73, 2.76, 2.78, 2.78, 2.94, 2.99, 2.99]}, "next_atom_beyond_those_A": 3.86, "Voronoi_volume_A3": 16.9}, "nearest_atom_to_that_site_now_A": 2.09, "F_to_that_A": 4.64, "host_atoms_well_off_their_sites": 1, "over_the_lowest_form_eV": {"r²SCAN": 0.2}}, {"form": "D", "F": {"height_A": 0.98, "neighbours_A": {"Al": [1.84, 1.85]}, "next_atom_beyond_those_A": 2.5, "Voronoi_volume_A3": 16.3, "from_the_nearest_Al_site_A": 1.46}, "emptiest_Al_site_before_it_was_emptied": {"height_A": 1.27, "neighbours_A": {"Al": [2.54, 2.73, 2.73, 2.73, 2.76, 2.78, 2.78, 2.94, 2.99, 2.99]}, "next_atom_beyond_those_A": 3.86, "Voronoi_volume_A3": 16.9}, "nearest_atom_to_that_site_now_A": 2.24, "F_to_that_A": 3.0, "over_the_lowest_form_eV": {"r²SCAN": 0.54}}], "lowest_form_over_the_lowest_state_of_F_here_eV": {"r²SCAN": 0.18, "PBEsol": 0.32, "RPBE": 0.14}, "main_hops": [{"hop": 1, "between_forms": ["one that isn't listed", "one that isn't listed"], "atoms_that_move_A": [["Al", 2.91]], "Al_at_the_top": {"height_A": 1.24, "neighbours_A": {"F": [1.78]}, "next_atom_beyond_those_A": 2.66, "Voronoi_volume_A3": 18.6}, "top_over_the_lowest_form_eV": {"r²SCAN": 0.61}}, {"hop": 2, "between_forms": ["one that isn't listed", "A"], "atoms_that_move_A": [["Al", 2.42], ["Al", 2.16]], "Al_at_the_top": {"height_A": 1.01, "neighbours_A": {"Al": [2.64, 2.66, 2.7, 2.7, 2.73, 3.02, 3.26], "F": [2.77]}, "next_atom_beyond_those_A": 3.52, "Voronoi_volume_A3": 19.3}, "top_over_the_lowest_form_eV": {"r²SCAN": 0.65}}, {"hop": 3, "between_forms": ["D", "C"], "atoms_that_move_A": [["F", 1.79], ["Al", 1.42]], "F_at_the_top": {"height_A": 0.69, "neighbours_A": {"Al": [1.84, 2.17, 2.28, 2.6]}, "next_atom_beyond_those_A": 3.16, "Voronoi_volume_A3": 15.7}, "top_over_its_two_ends_eV": {"r²SCAN": [0.15, 0.5]}, "top_over_the_lowest_form_eV": {"r²SCAN": 0.7}}], "lowest_route_along_[001]": {"hops_in_a_repeat": 8, "repeat_A": {"[001]": 2.0, "[1-20]": 4.47}, "highest_hop": 3, "migration_barrier_eV": {"r²SCAN": 0.7, "PBEsol": 0.49, "RPBE": 0.61}}, "lowest_route_along_[1-20]": {"hops_in_a_repeat": 8, "repeat_A": {"[001]": 2.0, "[1-20]": 4.47}, "highest_hop": 3, "migration_barrier_eV": {"r²SCAN": 0.7, "PBEsol": 0.49, "RPBE": 0.61}}}, {"defect": "F as an interstitial", "searched": {"PET-MAD": {"starts": 49, "forms": 7, "paths": 242}, "r²SCAN": {"forms": 3, "paths": 7, "further_tops_looked_at": 17}}, "forms": [{"form": "A", "F": {"height_A": 0.58, "neighbours_A": {"Al": [1.85, 1.91]}, "next_atom_beyond_those_A": 2.34, "Voronoi_volume_A3": 14.1}, "over_the_lowest_form_eV": {"r²SCAN": 0.0}}, {"form": "B", "F": {"height_A": 0.0, "neighbours_A": {"Al": [1.86, 2.02, 2.02]}, "next_atom_beyond_those_A": 3.1, "Voronoi_volume_A3": 14.0}, "over_the_lowest_form_eV": {"r²SCAN": 0.14}}], "lowest_form_over_the_lowest_state_of_F_here_eV": {"r²SCAN": 0.22, "PBEsol": 0.08, "RPBE": 0.16}, "main_hops": [{"hop": 1, "between_forms": ["A", "A"], "atoms_that_move_A": [["F", 2.3]], "F_at_the_top": {"height_A": 0.26, "neighbours_A": {"Al": [1.81, 1.96]}, "next_atom_beyond_those_A": 2.59, "Voronoi_volume_A3": 15.4}, "top_over_its_two_ends_eV": {"r²SCAN": [0.18, 0.18]}, "top_over_the_lowest_form_eV": {"r²SCAN": 0.18}}, {"hop": 2, "between_forms": ["A", "A"], "atoms_that_move_A": [["F", 1.7]], "F_at_the_top": {"height_A": 0.57, "neighbours_A": {"Al": [1.74]}, "next_atom_beyond_those_A": 2.6, "Voronoi_volume_A3": 14.5}, "top_over_its_two_ends_eV": {"r²SCAN": [0.23, 0.23]}, "top_over_the_lowest_form_eV": {"r²SCAN": 0.23}}, {"hop": 3, "between_forms": ["A", "A"], "atoms_that_move_A": [["F", 2.05]], "F_at_the_top": {"height_A": 0.58, "neighbours_A": {"Al": [1.74]}, "next_atom_beyond_those_A": 2.61, "Voronoi_volume_A3": 14.5}, "top_over_its_two_ends_eV": {"r²SCAN": [0.25, 0.25]}, "top_over_the_lowest_form_eV": {"r²SCAN": 0.25}}, {"hop": 4, "between_forms": ["A", "B"], "atoms_that_move_A": [["F", 2.25]], "F_at_the_top": {"height_A": 0.16, "neighbours_A": {"Al": [1.74]}, "next_atom_beyond_those_A": 2.48, "Voronoi_volume_A3": 15.7}, "top_over_its_two_ends_eV": {"r²SCAN": [0.31, 0.17]}, "top_over_the_lowest_form_eV": {"r²SCAN": 0.31}}, {"hop": 5, "between_forms": ["A", "B"], "atoms_that_move_A": [["F", 2.4]], "F_at_the_top": {"height_A": 0.0, "neighbours_A": {"Al": [1.88, 1.89]}, "next_atom_beyond_those_A": 2.37, "Voronoi_volume_A3": 14.8}, "top_over_its_two_ends_eV": {"r²SCAN": [0.38, 0.24]}, "top_over_the_lowest_form_eV": {"r²SCAN": 0.38}}], "lowest_route_along_[001]": {"hops_in_a_repeat": 2, "repeat_A": {"[001]": 4.0, "[1-20]": 0.0}, "highest_hop": 2, "migration_barrier_eV": {"r²SCAN": 0.23, "PBEsol": 0.22, "RPBE": 0.15}}, "lowest_route_along_[1-20]": {"hops_in_a_repeat": 3, "repeat_A": {"[001]": 2.0, "[1-20]": 4.47}, "highest_hop": 5, "migration_barrier_eV": {"r²SCAN": 0.38, "PBEsol": 0.35, "RPBE": 0.32}}}], "result": {"in the perfect crystal": {"carried_in_r²SCAN_by": "F as an interstitial", "activation_energy_eV": {"r²SCAN": 0.86, "PBEsol": 0.64, "RPBE": 0.71}}, "along [001]": {"carried_in_r²SCAN_by": "F as an interstitial", "activation_energy_eV": {"r²SCAN": 0.44, "PBEsol": 0.3, "RPBE": 0.31}}, "along [1-20]": {"carried_in_r²SCAN_by": "F as an interstitial", "activation_energy_eV": {"r²SCAN": 0.59, "PBEsol": 0.43, "RPBE": 0.48}}, "segregation_energy_eV_negative_if_bound": {"r²SCAN": -0.78, "PBEsol": -0.65, "RPBE": -0.63}, "easiest_top_over_the_lowest_state_in_the_perfect_crystal_eV": {"r²SCAN": -0.33, "PBEsol": -0.34, "RPBE": -0.32}, "easiest_direction_less_the_perfect_crystal_eV": {"r²SCAN": -0.42, "PBEsol": -0.33, "RPBE": -0.4}, "agreement": "The methods agree on the sign. In r²SCAN, PBEsol and RPBE the activation energy is lower along the boundary. They span 0.09 eV, or 21% of the largest.", "with_the_segregation_energy_counted": {"about": "That difference plus the segregation energy is the change in the activation energy of the flux of F, while it's dilute and in equilibrium with the perfect crystal. A strongly bound one soon fills its sites, and then gains less.", "easiest_direction_less_the_perfect_crystal_eV": {"r²SCAN": -1.2, "PBEsol": -0.98, "RPBE": -1.03}, "agreement": "The methods agree on the sign. In r²SCAN, PBEsol and RPBE that flux has a lower activation energy along the boundary. They span 0.22 eV, or 18% of the largest."}, "second_code": "On the same structures and the relaxations' k-points, r²SCAN gives the easiest route a migration barrier of 0.24 eV in our DFT code and 0.24 eV in VASP, 0% apart.", "log10_rates": {"about": "The common logarithm of (kT/h) exp(−E/kT), per second, with that activation energy as E. The prefactor is assumed, and entropies and correlation are left out, so it may be off by a few powers of ten.", "at_100_C": {"easiest direction": {"r²SCAN": 6.9, "PBEsol": 8.8, "RPBE": 8.7, "spread": 1.9}, "perfect crystal": {"r²SCAN": 1.3, "PBEsol": 4.2, "RPBE": 3.3, "spread": 2.9}}, "at_400_C": {"easiest direction": {"r²SCAN": 9.9, "PBEsol": 10.9, "RPBE": 10.8, "spread": 1.0}, "perfect crystal": {"r²SCAN": 6.7, "PBEsol": 8.4, "RPBE": 7.8, "spread": 1.7}}}}, "structures": {"of": "F as an interstitial, at the boundary, relaxed in r²SCAN", "cell_A": [[9.9866, 4.4662, 0.0], [0.0, 8.9323, 0.0], [0.0, 0.0, 29.5646]], "boundary_at_z_A": 14.78, "symbols": "Al Al Al Al Al Al Al Al Al Al Al Al Al Al Al Al Al Al Al Al Al Al Al Al Al Al Al Al Al Al Al Al Al Al Al Al Al Al Al Al Al Al Al Al Al Al Al Al Al Al Al Al Al Al Al Al Al Al Al Al Al Al Al Al Al Al Al Al Al Al Al Al Al Al Al Al Al Al Al Al Al Al Al Al Al Al Al Al Al Al Al Al Al Al Al Al Al Al Al Al Al Al Al Al Al Al Al Al Al Al Al Al Al Al Al Al Al Al Al Al Al Al Al Al Al Al Al Al Al Al Al Al Al Al Al Al Al Al Al Al Al Al Al Al Al Al Al Al Al Al Al Al Al Al Al Al Al Al Al Al F", "lowest_form_A": [[2.0, 0.94, 0.0], [2.0, 3.58, 1.27], [0.0, 1.78, 1.97], [0.0, 1.78, 27.6], [2.0, 3.58, 28.3], [4.0, 5.4, 0.0], [4.0, 8.05, 1.27], [2.0, 6.25, 1.97], [2.0, 6.25, 27.6], [4.0, 8.05, 28.3], [7.99, 5.4, 0.0], [7.99, 8.05, 1.27], [5.99, 6.25, 1.97], [5.99, 6.25, 27.6], [7.99, 8.05, 28.3], [5.99, 9.87, 0.0], [5.99, 12.52, 1.27], [4.0, 10.72, 1.97], [4.0, 10.72, 27.6], [5.99, 12.52, 28.3], [9.99, 9.87, 0.0], [9.99, 12.52, 1.27], [7.99, 10.72, 1.97], [7.99, 10.72, 27.6], [9.99, 12.52, 28.3], [2.0, 0.02, 2.9], [2.0, 2.67, 3.84], [0.0, 0.9, 4.69], [0.01, 3.58, 5.59], [2.0, 1.78, 6.49], [0.01, 0.0, 7.38], [0.02, 2.67, 8.29], [2.01, 0.88, 9.18], [2.03, 3.58, 10.02], [0.03, 1.78, 10.98], [0.02, 4.46, 11.85], [2.12, 2.71, 12.64], [-0.12, 0.69, 13.54], [-0.1, 3.81, 14.86], [-0.07, 0.75, 16.12], [2.02, 2.66, 16.93], [-0.02, 4.41, 17.7], [-0.02, 1.77, 18.66], [1.99, 3.55, 19.54], [1.99, 0.86, 20.41], [-0.01, 2.66, 21.3], [-0.01, -0.02, 22.2], [1.99, 1.77, 23.09], [-0.01, 3.57, 23.98], [-0.01, 0.89, 24.88], [2.0, 2.66, 25.73], [2.0, 0.02, 26.67], [4.0, 4.49, 2.89], [4.0, 7.14, 3.84], [2.0, 5.37, 4.69], [2.0, 8.05, 5.59], [4.0, 6.25, 6.48], [2.01, 4.47, 7.37], [2.01, 7.15, 8.27], [4.02, 5.36, 9.16], [4.01, 8.03, 10.08], [2.02, 6.28, 10.91], [1.99, 8.92, 11.91], [4.02, 7.16, 12.81], [2.04, 5.42, 13.49], [1.98, 7.98, 14.79], [2.0, 5.3, 16.05], [3.98, 7.13, 16.76], [1.99, 8.88, 17.71], [1.98, 6.23, 18.64], [3.98, 8.0, 19.51], [3.98, 5.34, 20.41], [1.99, 7.13, 21.3], [1.99, 4.45, 22.21], [3.99, 6.24, 23.09], [1.99, 8.03, 23.98], [1.99, 5.36, 24.88], [3.99, 7.13, 25.73], [3.99, 4.48, 26.66], [7.99, 4.49, 2.9], [7.99, 7.14, 3.84], [5.99, 5.37, 4.69], [6.0, 8.05, 5.59], [8.0, 6.25, 6.48], [6.01, 4.47, 7.37], [6.01, 7.15, 8.28], [8.01, 5.35, 9.17], [8.02, 8.02, 10.08], [6.02, 6.26, 10.93], [6.02, 8.9, 11.86], [8.01, 7.13, 12.83], [6.02, 5.34, 13.51], [5.98, 7.99, 14.79], [5.99, 5.34, 16.07], [8.0, 7.13, 16.73], [5.96, 8.89, 17.71], [5.98, 6.25, 18.65], [7.98, 8.01, 19.5], [7.98, 5.33, 20.41], [5.98, 7.13, 21.3], [5.98, 4.45, 22.2], [7.98, 6.24, 23.09], [5.98, 8.04, 23.98], [5.99, 5.36, 24.88], [7.99, 7.12, 25.73], [7.99, 4.48, 26.67], [6.0, 8.96, 2.9], [5.99, 11.6, 3.84], [4.0, 9.83, 4.69], [4.0, 12.51, 5.59], [6.0, 10.71, 6.48], [4.0, 8.93, 7.38], [4.01, 11.61, 8.26], [6.02, 9.8, 9.16], [6.0, 12.5, 10.04], [4.04, 10.72, 10.89], [4.03, 13.4, 11.84], [6.0, 11.61, 12.77], [4.04, 9.82, 13.51], [4.11, 12.48, 14.8], [3.96, 9.82, 16.06], [5.96, 11.6, 16.82], [4.0, 13.38, 17.74], [4.0, 10.7, 18.67], [5.97, 12.48, 19.53], [5.99, 9.79, 20.41], [3.98, 11.59, 21.31], [3.98, 8.91, 22.19], [5.98, 10.7, 23.09], [3.99, 12.5, 23.98], [3.99, 9.82, 24.88], [5.99, 11.59, 25.73], [5.99, 8.95, 26.67], [9.99, 8.96, 2.9], [9.99, 11.61, 3.84], [7.99, 9.83, 4.69], [8.0, 12.51, 5.59], [9.99, 10.72, 6.48], [8.01, 8.93, 7.38], [8.0, 11.61, 8.27], [10.0, 9.82, 9.16], [10.0, 12.5, 10.07], [8.0, 10.7, 10.91], [7.96, 13.34, 11.82], [9.96, 11.55, 12.76], [7.97, 9.8, 13.51], [7.91, 12.39, 14.81], [7.9, 9.83, 16.08], [9.96, 11.54, 16.8], [7.95, 13.35, 17.74], [7.97, 10.7, 18.67], [9.97, 12.47, 19.51], [9.98, 9.8, 20.41], [7.98, 11.6, 21.31], [7.98, 8.91, 22.19], [9.98, 10.7, 23.09], [7.98, 12.5, 23.98], [7.98, 9.82, 24.87], [9.98, 11.59, 25.73], [9.98, 8.95, 26.67], [1.15, 2.53, 14.21]], "top_of_the_easiest_route_A": [[2.0, 0.94, 0.0], [2.0, 3.58, 1.27], [0.0, 1.78, 1.97], [0.0, 1.78, 27.6], [2.0, 3.58, 28.3], [4.0, 5.4, 0.0], [4.0, 8.05, 1.27], [2.0, 6.25, 1.97], [2.0, 6.25, 27.6], [4.0, 8.05, 28.3], [7.99, 5.4, 0.0], [7.99, 8.05, 1.27], [5.99, 6.25, 1.97], [5.99, 6.25, 27.6], [7.99, 8.05, 28.3], [5.99, 9.87, 0.0], [5.99, 12.52, 1.27], [4.0, 10.72, 1.97], [4.0, 10.72, 27.6], [5.99, 12.52, 28.3], [9.99, 9.87, 0.0], [9.99, 12.52, 1.27], [7.99, 10.72, 1.97], [7.99, 10.72, 27.6], [9.99, 12.52, 28.3], [2.0, 0.02, 2.9], [2.0, 2.66, 3.84], [-0.0, 0.88, 4.69], [-0.0, 3.56, 5.59], [2.0, 1.75, 6.48], [0.0, -0.03, 7.38], [-0.01, 2.63, 8.26], [2.0, 0.84, 9.17], [2.0, 3.54, 9.96], [-0.01, 1.72, 10.94], [-0.0, 4.39, 11.88], [2.0, 2.65, 12.51], [-0.09, 0.69, 13.5], [-0.16, 3.68, 14.89], [-0.04, 0.92, 16.06], [2.0, 2.7, 16.9], [-0.01, 4.48, 17.73], [-0.0, 1.81, 18.67], [2.0, 3.59, 19.53], [2.0, 0.9, 20.4], [0.0, 2.69, 21.3], [0.0, 0.01, 22.19], [2.0, 1.79, 23.09], [-0.0, 3.58, 23.99], [-0.0, 0.9, 24.87], [2.0, 2.67, 25.73], [2.0, 0.02, 26.67], [4.0, 4.48, 2.9], [3.99, 7.12, 3.84], [1.99, 5.35, 4.68], [2.0, 8.02, 5.59], [4.0, 6.22, 6.48], [2.0, 4.44, 7.35], [2.0, 7.11, 8.27], [4.01, 5.31, 9.16], [4.0, 7.98, 10.06], [2.0, 6.21, 10.91], [2.0, 8.84, 11.87], [4.02, 7.05, 12.78], [2.0, 5.33, 13.49], [2.0, 7.93, 14.78], [2.0, 5.33, 16.06], [4.0, 7.16, 16.76], [2.0, 8.93, 17.67], [2.0, 6.28, 18.63], [3.99, 8.05, 19.5], [3.99, 5.37, 20.41], [2.0, 7.16, 21.29], [2.0, 4.48, 22.2], [3.99, 6.26, 23.09], [2.0, 8.05, 23.98], [1.99, 5.37, 24.88], [3.99, 7.14, 25.73], [3.99, 4.49, 26.67], [7.99, 4.48, 2.9], [7.98, 7.12, 3.84], [5.98, 5.35, 4.69], [5.99, 8.02, 5.59], [7.99, 6.22, 6.48], [5.99, 4.43, 7.38], [6.0, 7.11, 8.27], [7.98, 5.3, 9.15], [8.01, 7.97, 10.07], [6.01, 6.2, 10.92], [6.03, 8.83, 11.83], [8.03, 7.1, 12.82], [6.05, 5.32, 13.51], [6.05, 7.94, 14.79], [6.03, 5.39, 16.09], [7.98, 7.18, 16.84], [5.98, 8.94, 17.73], [5.99, 6.28, 18.66], [7.99, 8.06, 19.53], [7.99, 5.37, 20.41], [5.99, 7.16, 21.3], [5.99, 4.48, 22.2], [7.99, 6.26, 23.09], [5.99, 8.05, 23.98], [5.99, 5.37, 24.88], [7.99, 7.14, 25.73], [7.99, 4.49, 26.67], [5.99, 8.95, 2.9], [5.99, 11.59, 3.84], [3.99, 9.82, 4.69], [4.0, 12.49, 5.59], [5.99, 10.69, 6.48], [3.99, 8.89, 7.38], [4.0, 11.56, 8.27], [6.0, 9.76, 9.15], [5.98, 12.44, 10.07], [4.01, 10.65, 10.94], [4.0, 13.33, 11.88], [5.95, 11.56, 12.83], [4.09, 9.62, 13.51], [4.15, 12.61, 14.9], [4.04, 9.86, 16.06], [6.01, 11.65, 16.84], [4.01, 13.41, 17.73], [4.0, 10.75, 18.67], [6.0, 12.52, 19.53], [6.0, 9.83, 20.41], [4.0, 11.63, 21.31], [3.99, 8.94, 22.19], [5.99, 10.72, 23.09], [3.99, 12.52, 23.98], [3.99, 9.84, 24.88], [5.99, 11.6, 25.73], [5.99, 8.95, 26.67], [9.99, 8.95, 2.89], [9.98, 11.59, 3.84], [7.99, 9.81, 4.69], [7.99, 12.49, 5.59], [9.98, 10.69, 6.48], [7.99, 8.89, 7.38], [7.99, 11.57, 8.27], [9.98, 9.77, 9.16], [9.99, 12.45, 10.07], [7.98, 10.67, 10.92], [7.96, 13.3, 11.83], [9.96, 11.51, 12.78], [7.94, 9.79, 13.51], [7.94, 12.41, 14.8], [7.94, 9.86, 16.08], [9.99, 11.63, 16.76], [8.0, 13.4, 17.73], [7.99, 10.75, 18.66], [10.0, 12.51, 19.5], [9.99, 9.84, 20.41], [7.99, 11.63, 21.3], [7.99, 8.94, 22.2], [9.99, 10.73, 23.09], [7.99, 12.52, 23.98], [7.99, 9.84, 24.88], [9.99, 11.6, 25.73], [9.99, 8.95, 26.67], [2.02, 2.35, 14.22]]}, "run_times": ["search for forms and paths on the learned potential PET-MAD, 34 runs (107 to 161 atoms): 2 to 2,412 s each on 8 vCPUs (AMD EPYC, Intel Xeon).", "search for forms and paths on the learned potential PET-MAD, 2 runs (159 to 161 atoms): 1,669 to 6,666 s each on 16 vCPUs (AMD EPYC).", "r²SCAN relaxations of forms, paths and saddles in our DFT code, 53 runs (107 to 161 atoms): 70 to 4,022 s each on 8 vCPUs (AMD EPYC).", "r²SCAN single point, with a search for lower electronic states, in our DFT code, 4 runs (107 to 160 atoms): 98 to 297 s each on 16 vCPUs (AMD EPYC).", "PBEsol stresses of the perfect crystal, for its lattice, in our DFT code (1 atoms): 4 s on 16 vCPUs (AMD EPYC).", "PBEsol single point, with a search for lower electronic states, in our DFT code, 2 runs (160 atoms): 157 to 168 s each on 16 vCPUs (AMD EPYC).", "RPBE stresses of the perfect crystal, for its lattice, in our DFT code (1 atoms): 4 s on 16 vCPUs (AMD EPYC).", "RPBE single point, with a search for lower electronic states, in our DFT code, 2 runs (160 atoms): 176 to 190 s each on 16 vCPUs (AMD EPYC).", "r²SCAN single point, with a search for lower electronic states, in our DFT code, 12 runs (108 to 161 atoms): 18 to 56 s each on one H200.", "r²SCAN single point, with a search for lower electronic states, in our DFT code, 3 runs (159 to 161 atoms): 26 to 29 s each on one H100.", "PBEsol single point, with a search for lower electronic states, in our DFT code, 7 runs (107 to 161 atoms): 12 to 21 s each on one H200.", "PBEsol single point, with a search for lower electronic states, in our DFT code, 3 runs (107 to 161 atoms): 15 to 23 s each on one H100.", "RPBE single point, with a search for lower electronic states, in our DFT code, 3 runs (159 to 161 atoms): 21 to 22 s each on one H100.", "RPBE single point, with a search for lower electronic states, in our DFT code, 7 runs (107 to 161 atoms): 12 to 21 s each on one H200.", "r²SCAN single point, with a search for lower electronic states, in our DFT code, 3 runs (108 to 109 atoms): 141 to 145 s each on 8 vCPUs (AMD EPYC).", "PBEsol single point, with a search for lower electronic states, in our DFT code, 3 runs (108 to 109 atoms): 65 to 68 s each on 8 vCPUs (AMD EPYC).", "RPBE single point, with a search for lower electronic states, in our DFT code, 3 runs (108 to 109 atoms): 78 to 82 s each on 8 vCPUs (AMD EPYC)."]}